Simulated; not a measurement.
{"formula": "In2Zr3OF12", "space_group": "R-3m", "property": "infrared spectrum", "method": {"name": "r²SCAN, from the harmonic vibrations at Γ and the Born charges", "program": "dft", "known_error": "In our tests of r²SCAN on 200 measured infrared and Raman lines of 41 crystals, half of the frequencies were within 1.6% and nine in ten within 7%, soft ones worst, but no intensity was compared with a measurement."}, "notes": ["By symmetry, the optical modes are 11A1g + 17Eg, seen in Raman spectra alone; 13A2u + 18Eu, seen in infrared spectra alone; and 5A1u + 6A2g, seen in neither.", "Only a few kinds of bond are examined in naming a mode's motion, so it may also stretch others.", "The lines are at their harmonic, transverse frequencies. Stability away from Γ wasn't calculated. Intensities are areas, averaged over directions and for a mole of the formula as it's written. A relative one has the largest as 100, and is null where symmetry forbids the line. Brackets give the direction of the field that is absorbed. Only the main shares of the kinetic energy are given.", "The remaining notes are on the crystal's structure and ground state.", "The gap of a halide in r²SCAN is typically 25 to 35% too narrow, by our tests."], "values": {"infrared_active_lines": 31, "strongest_line_cm-1": 434, "its_intensity_km_per_mol": 1575, "total_intensity_km_per_mol": 8224, "highest_polar_longitudinal_frequency_cm-1": 674, "lines": [{"frequency_cm-1": 30, "symmetry": "A2u (∥ c)", "relative_intensity": 2, "raman_active": false, "kinetic_energy": "In 88%"}, {"frequency_cm-1": 31, "symmetry": "Eu (⊥ c)", "relative_intensity": 7, "raman_active": false, "kinetic_energy": "In 81%"}, {"frequency_cm-1": 46, "symmetry": "Eg", "relative_intensity": null, "raman_active": true, "kinetic_energy": "In 96%"}, {"frequency_cm-1": 50, "symmetry": "A1g", "relative_intensity": null, "raman_active": true, "kinetic_energy": "In 99%"}, {"frequency_cm-1": 50, "symmetry": "A2u (∥ c)", "relative_intensity": 0, "raman_active": false, "kinetic_energy": "In 99%"}, {"frequency_cm-1": 51, "symmetry": "Eu (⊥ c)", "relative_intensity": 0, "raman_active": false, "kinetic_energy": "In 95%"}, {"frequency_cm-1": 69, "symmetry": "Eg", "relative_intensity": null, "raman_active": true, "kinetic_energy": "Zr 53%, F 42%"}, {"frequency_cm-1": 72, "symmetry": "Eu (⊥ c)", "relative_intensity": 8, "raman_active": false, "kinetic_energy": "In 86%"}, {"frequency_cm-1": 72, "symmetry": "A2u (∥ c)", "relative_intensity": 16, "raman_active": false, "kinetic_energy": "In 77%, F 18%"}, {"frequency_cm-1": 106, "symmetry": "Eu (⊥ c)", "relative_intensity": 4, "raman_active": false, "kinetic_energy": "F 71%, Zr 28%"}, {"frequency_cm-1": 109, "symmetry": "Eg", "relative_intensity": null, "raman_active": true, "kinetic_energy": "F 100%"}, {"frequency_cm-1": 110, "symmetry": "A1u", "relative_intensity": null, "raman_active": false, "kinetic_energy": "Zr 62%, F 38%"}, {"frequency_cm-1": 126, "symmetry": "Eu (⊥ c)", "relative_intensity": 6, "raman_active": false, "kinetic_energy": "F 72%, Zr 25%"}, {"frequency_cm-1": 126, "symmetry": "A2g", "relative_intensity": null, "raman_active": false, "kinetic_energy": "F 59%, Zr 41%"}, {"frequency_cm-1": 127, "symmetry": "A2u (∥ c)", "relative_intensity": 0, "raman_active": false, "kinetic_energy": "F 99%"}, {"frequency_cm-1": 139, "symmetry": "A2g", "relative_intensity": null, "raman_active": false, "kinetic_energy": "F 93%"}, {"frequency_cm-1": 144, "symmetry": "Eg", "relative_intensity": null, "raman_active": true, "kinetic_energy": "F 76%, Zr 23%"}, {"frequency_cm-1": 151, "symmetry": "Eu (⊥ c)", "relative_intensity": 46, "raman_active": false, "kinetic_energy": "F 82%, Zr 17%"}, {"frequency_cm-1": 158, "symmetry": "A1g", "relative_intensity": null, "raman_active": true, "kinetic_energy": "F 97%"}, {"frequency_cm-1": 168, "symmetry": "Eg", "relative_intensity": null, "raman_active": true, "kinetic_energy": "F 77%, Zr 20%"}, {"frequency_cm-1": 172, "symmetry": "Eu (⊥ c)", "relative_intensity": 12, "raman_active": false, "kinetic_energy": "F 72%, Zr 27%"}, {"frequency_cm-1": 175, "symmetry": "A1g", "relative_intensity": null, "raman_active": true, "kinetic_energy": "Zr 50%, F 38%"}, {"frequency_cm-1": 178, "symmetry": "A2g", "relative_intensity": null, "raman_active": false, "kinetic_energy": "F 54%, Zr 46%"}, {"frequency_cm-1": 180, "symmetry": "A1u", "relative_intensity": null, "raman_active": false, "kinetic_energy": "F 88%"}, {"frequency_cm-1": 182, "symmetry": "Eg", "relative_intensity": null, "raman_active": true, "kinetic_energy": "F 91%"}, {"frequency_cm-1": 191, "symmetry": "A2u (∥ c)", "relative_intensity": 1, "raman_active": false, "kinetic_energy": "F 86%"}, {"frequency_cm-1": 203, "symmetry": "Eu (⊥ c)", "relative_intensity": 3, "raman_active": false, "kinetic_energy": "F 89%"}, {"frequency_cm-1": 213, "symmetry": "Eg", "relative_intensity": null, "raman_active": true, "kinetic_energy": "F 50%, Zr 49%"}, {"frequency_cm-1": 214, "symmetry": "A2u (∥ c)", "relative_intensity": 0, "raman_active": false, "kinetic_energy": "F 52%, O 34%"}, {"frequency_cm-1": 222, "symmetry": "A1g", "relative_intensity": null, "raman_active": true, "kinetic_energy": "F 64%, O 25%"}, {"frequency_cm-1": 228, "symmetry": "Eu (⊥ c)", "relative_intensity": 45, "raman_active": false, "kinetic_energy": "F 52%, Zr 47%"}, {"frequency_cm-1": 245, "symmetry": "Eg", "relative_intensity": null, "raman_active": true, "kinetic_energy": "F 78%, Zr 21%"}, {"frequency_cm-1": 248, "symmetry": "Eu (⊥ c)", "relative_intensity": 6, "raman_active": false, "kinetic_energy": "F 90%"}, {"frequency_cm-1": 255, "symmetry": "Eg", "relative_intensity": null, "raman_active": true, "kinetic_energy": "F 58%, Zr 40%"}, {"frequency_cm-1": 270, "symmetry": "A1g", "relative_intensity": null, "raman_active": true, "kinetic_energy": "F 86%"}, {"frequency_cm-1": 280, "symmetry": "Eg", "relative_intensity": null, "raman_active": true, "kinetic_energy": "F 88%"}, {"frequency_cm-1": 285, "symmetry": "Eu (⊥ c)", "relative_intensity": 0, "raman_active": false, "kinetic_energy": "F 94%"}, {"frequency_cm-1": 295, "symmetry": "A1u", "relative_intensity": null, "raman_active": false, "kinetic_energy": "F 97%", "motion": "stretches Zr–F"}, {"frequency_cm-1": 297, "symmetry": "A2u (∥ c)", "relative_intensity": 20, "raman_active": false, "kinetic_energy": "F 78%, Zr 17%"}, {"frequency_cm-1": 303, "symmetry": "A2g", "relative_intensity": null, "raman_active": false, "kinetic_energy": "F 100%", "motion": "stretches Zr–F"}, {"frequency_cm-1": 307, "symmetry": "A2u (∥ c)", "relative_intensity": 16, "raman_active": false, "kinetic_energy": "F 68%, Zr 29%"}, {"frequency_cm-1": 310, "symmetry": "Eu (⊥ c)", "relative_intensity": 3, "raman_active": false, "kinetic_energy": "F 98%", "motion": "stretches Zr–F"}, {"frequency_cm-1": 316, "symmetry": "A1g", "relative_intensity": null, "raman_active": true, "kinetic_energy": "F 81%, Zr 19%"}, {"frequency_cm-1": 324, "symmetry": "Eu (⊥ c)", "relative_intensity": 54, "raman_active": false, "kinetic_energy": "F 92%", "motion": "stretches Zr–F"}, {"frequency_cm-1": 328, "symmetry": "A2u (∥ c)", "relative_intensity": 0, "raman_active": false, "kinetic_energy": "F 82%"}, {"frequency_cm-1": 328, "symmetry": "A1u", "relative_intensity": null, "raman_active": false, "kinetic_energy": "F 81%, Zr 19%", "motion": "stretches Zr–F"}, {"frequency_cm-1": 329, "symmetry": "A2g", "relative_intensity": null, "raman_active": false, "kinetic_energy": "F 100%", "motion": "stretches Zr–F"}, {"frequency_cm-1": 332, "symmetry": "Eg", "relative_intensity": null, "raman_active": true, "kinetic_energy": "F 94%", "motion": "stretches Zr–F"}, {"frequency_cm-1": 337, "symmetry": "A1g", "relative_intensity": null, "raman_active": true, "kinetic_energy": "F 73%, Zr 18%"}, {"frequency_cm-1": 361, "symmetry": "Eg", "relative_intensity": null, "raman_active": true, "kinetic_energy": "F 66%, Zr 28%", "motion": "stretches Zr–F"}, {"frequency_cm-1": 371, "symmetry": "A1g", "relative_intensity": null, "raman_active": true, "kinetic_energy": "Zr 50%, F 46%"}, {"frequency_cm-1": 374, "symmetry": "Eu (⊥ c)", "relative_intensity": 46, "raman_active": false, "kinetic_energy": "F 94%", "motion": "stretches Zr–F"}, {"frequency_cm-1": 382, "symmetry": "A1u", "relative_intensity": null, "raman_active": false, "kinetic_energy": "F 96%", "motion": "stretches Zr–F"}, {"frequency_cm-1": 392, "symmetry": "Eg", "relative_intensity": null, "raman_active": true, "kinetic_energy": "F 90%", "motion": "stretches Zr–F"}, {"frequency_cm-1": 392, "symmetry": "A2u (∥ c)", "relative_intensity": 10, "raman_active": false, "kinetic_energy": "F 69%, Zr 31%"}, {"frequency_cm-1": 395, "symmetry": "Eu (⊥ c)", "relative_intensity": 61, "raman_active": false, "kinetic_energy": "F 55%, Zr 42%", "motion": "stretches Zr–F"}, {"frequency_cm-1": 410, "symmetry": "A2g", "relative_intensity": null, "raman_active": false, "kinetic_energy": "F 94%", "motion": "stretches Zr–F"}, {"frequency_cm-1": 418, "symmetry": "Eg", "relative_intensity": null, "raman_active": true, "kinetic_energy": "F 87%", "motion": "stretches Zr–F"}, {"frequency_cm-1": 418, "symmetry": "A1g", "relative_intensity": null, "raman_active": true, "kinetic_energy": "F 48%, O 43%"}, {"frequency_cm-1": 424, "symmetry": "A2u (∥ c)", "relative_intensity": 3, "raman_active": false, "kinetic_energy": "O 41%, F 36%, Zr 23%"}, {"frequency_cm-1": 425, "symmetry": "Eu (⊥ c)", "relative_intensity": 0, "raman_active": false, "kinetic_energy": "F 79%, Zr 21%", "motion": "stretches Zr–F"}, {"frequency_cm-1": 434, "symmetry": "A2u (∥ c)", "relative_intensity": 100, "raman_active": false, "kinetic_energy": "F 76%, Zr 19%", "motion": "stretches Zr–F"}, {"frequency_cm-1": 482, "symmetry": "Eg", "relative_intensity": null, "raman_active": true, "kinetic_energy": "F 81%", "motion": "stretches Zr–F"}, {"frequency_cm-1": 488, "symmetry": "Eu (⊥ c)", "relative_intensity": 24, "raman_active": false, "kinetic_energy": "F 88%", "motion": "stretches Zr–F"}, {"frequency_cm-1": 493, "symmetry": "Eg", "relative_intensity": null, "raman_active": true, "kinetic_energy": "F 97%", "motion": "stretches Zr–F"}, {"frequency_cm-1": 510, "symmetry": "A2u (∥ c)", "relative_intensity": 0, "raman_active": false, "kinetic_energy": "F 99%", "motion": "stretches Zr–F"}, {"frequency_cm-1": 519, "symmetry": "A1g", "relative_intensity": null, "raman_active": true, "kinetic_energy": "F 99%", "motion": "stretches Zr–F"}, {"frequency_cm-1": 548, "symmetry": "A1g", "relative_intensity": null, "raman_active": true, "kinetic_energy": "F 68%, Zr 31%", "motion": "stretches Zr–F"}, {"frequency_cm-1": 655, "symmetry": "Eu (⊥ c)", "relative_intensity": 28, "raman_active": false, "kinetic_energy": "O 75%, F 24%", "motion": "stretches Zr–O"}, {"frequency_cm-1": 659, "symmetry": "Eg", "relative_intensity": null, "raman_active": true, "kinetic_energy": "O 77%, F 21%", "motion": "stretches Zr–O"}]}, "structure": {"cell": {"a": 7.725, "c": 29.891}, "sites": [["In", "3a", 0, 0, 0], ["In", "3b", 0, 0, 0.5], ["In", "6c", 0, 0, 0.1453], ["Zr", "18h", 0.151, 0.849, 0.2731], ["O", "6c", 0, 0, 0.2886], ["F", "18f", 0.3509, 0, 0], ["F", "18h", 0.1116, 0.8884, 0.5947], ["F", "18h", 0.1424, 0.8576, 0.2058], ["F", "18h", 0.1657, 0.8343, 0.9253]], "relaxed_in": "r²SCAN", "starting_structure": "a guess, made by putting other elements into another crystal's structure, and relaxing or resizing it with learned potentials"}, "ground_state": {"method": "r²SCAN", "program": "dft", "energy_above_hull_meV_per_atom": 0, "magnetic_order": "none"}, "notes_on_the_results": {"notes": ["The Born charges, as means over directions and each element's atoms, are 1.94 for In, 5.09 for Zr, −2.23 for O and −1.41 for F. A line's dipole needn't follow from the mean Born charges, since their principal values run from 1.10 to 2.56 for In, from −2.82 to −1.05 for O and from −2.71 to −0.59 for F."]}, "run_times": {"this_property": ["r²SCAN DFPT Γ-point phonons, permittivity and Born charges with their ground state (36 atoms, 25 k-points, further k-points of its own for the field's response): 3.0 min on 16 vCPUs (Intel Xeon)."]}}